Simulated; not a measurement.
{"material": "I4/mcm CuAl₂(110) on Pnma GeS(100)", "family": "metals on semiconductors and insulators", "design": {"substrate": "GeS", "film": "CuAl2", "fit": 1}, "method": "One abrupt interface between two stoichiometric slabs in vacuum, at 0 K, with the film strained to the substrate. Each crystal was relaxed beforehand in r²SCAN+rVV10 in VASP. The learned potential PET-MAD ranked its faces and endings, and with D3 chose the arrangement, and but for a ferromagnet set the film's thinning and inner displacements and each slab's far face, which DFT holds as they are. r²SCAN+rVV10 in our DFT code (PAW, 480 eV, dipole correction) relaxed up to 6 Å on each side of the interface, and the same atoms of each slab alone, for up to three pairs of endings. The values are those of the pair with the highest work of separation less what its two cuts cost in the potential. Band edges are those of the unstrained bulk crystals in HSE06, plus any spin–orbit shift from r²SCAN in VASP, lined up by the atoms' potentials in each slab's middle, and followed to the interface along any field there.", "check_against_measurements": {"summary": "The barriers were compared with published measurements on 249 pairs, whatever face was measured and with a pair's two barriers related by its measured gap, and were 0.45 eV off for electrons and 0.53 for holes (root mean square), with the largest misses on wide gaps. Their differences between two substrates under one metal beat predicting none, though for electrons only narrowly without the gaps of over 5 eV, but those between two metals on one substrate didn't: they were 0.44 eV off against 0.38, though 70% of those measured at 0.2 eV or more had the right sign. The works were compared with those of 62 pairs, mostly from liquid drops on ceramics or glass and then raised by 28% (the median by which the solid metals' calculated surface energies exceed their liquids' measured surface tensions), and were 0.76 J/m² too high on average, most of all on nitrides, SiC and diamond, and their differences were worse than predicting none (1.04 against 0.54 J/m²). The dipole is unchecked. Where two metals' barriers were calculated to differ by 0.65 eV or more, the measured difference was typically a third of that, so a ranking of metals is the calculation's, and may not hold in real contacts. The 25 electron barriers that were calculated at 0.6 eV or less, with 1.5 eV or more for holes, were 0.5 eV too low on average. About a fifth of the library was added after this comparison: most of its magnets, ordered alloys and semimetals, every crystal of over 24 atoms, and those with Pr, Nd or a noble gas. Eleven electron barriers with those metals, seven of them Cr's, were then 0.77 eV off, or 0.43 without Cr on BN, which was 2.2 eV too low. Three more were stopped unfinished.", "properties": {"electron barrier": {"bar": "missed, with an error in a change of substrate of 0.63 eV, against a bar of 0.40 and 1.31 for predicting no change", "least_change_taken_as_resolved": "0.65 eV"}, "hole barrier": {"bar": "missed, with an error in a change of substrate of 0.80 eV, against a bar of 0.40 and 1.71 for predicting no change", "least_change_taken_as_resolved": "0.8 eV"}}, "failed": {"a barrier's change between two metals on one substrate": "an error of 0.44 eV, against a bar of 0.40 and 0.38 for predicting no change", "work of separation": "an error in a change of 1.04 J/m², against a bar of 0.45 and 0.54 for predicting no change"}}, "known_limit": "Against measurements of liquid metals on crystals with a gap, this method's works of separation did worse than predicting no change. They are those of ideal, clean faces, and can be many times the measured ones, above all on diamond, SiC and nitrides. Where a line on other endings gives only their values, their warnings weren't printed. Such an ending may have a field, charge in its bands, next to no gap or rearranged atoms, as about half of those in a test of junctions did.", "warnings": ["Nothing tests whether the two crystals would react, or whether this interface could be grown. Other faces, endings or oxygen contents can give very different values."], "substrate": {"formula": "GeS", "space_group": "Pnma", "lattice_lengths_A": [10.519, 3.602, 4.409], "face": "(100)", "cells_in_the_ending": 1, "outer_planes_before_relaxing": "GeS, GeS at 2.5 Å", "hse06_gap_eV": 1.69, "spin_orbit_coupling_included": true, "bare_ionisation_energy_eV": 5.16, "bare_electron_affinity_eV": 3.47}, "film": {"formula": "CuAl2", "space_group": "I4/mcm", "lattice_lengths_A": [5.99, 5.99, 4.791], "face": "(110)", "cells_in_the_ending": 1, "outer_planes_before_relaxing": "Al, Cu₂ at 0.8 Å, Al at 1.5 Å, Al₂ at 2.9 Å", "bare_work_function_eV": 4.41}, "fit": "3 cells of CuAl₂(110) on 4 of GeS(100), with [1-1-3] along [021], in 63.5 Å² and 134 atoms; the film is strained by +4.1% and +0.2% in the plane and −1.6% along its normal", "values": {"electron_barrier_eV": 0.77, "hole_barrier_eV": 0.92, "work_of_separation_J_per_m2": 0.86, "shortest_distance_across_A": 2.42, "interface_dipole_eV": 0.17}, "standard_errors": {}, "definitions": {"electron_barrier_eV": "The substrate's conduction edge less the Fermi level.", "hole_barrier_eV": "The Fermi level less the substrate's valence edge.", "work_of_separation_J_per_m2": "The energy to part the interface into two relaxed slabs, with the film still strained.", "shortest_distance_across_A": "The shortest distance between an atom of the substrate and one of the film.", "interface_dipole_eV": "How far joining raises the film's levels against the substrate's, from where a common vacuum level puts them."}, "search": ["the learned potential PET-MAD, with D3's dispersion, relaxed 32 placings of 2 pairs of endings, and has a work of separation of 0.99 J/m² for this one", "GeS ends, before relaxing and in one cell of its face, in GeS, GeS at 2.5 Å", "CuAl₂ ends, before relaxing and in one cell of its face, in Al, Cu₂ at 0.8 Å, Al at 1.5 Å, Al₂ at 2.9 Å"], "other_endings": ["in the same DFT with CuAl₂ ending in Al₂, Al at 1.3 Å, Cu₂ at 2.1 Å, Al at 2.9 Å, which ranks 0.06 J/m² behind: electron barrier 1.02 eV, hole barrier 0.67 eV, dipole +0.03 eV and work of separation 0.80 J/m²"], "bonding": "shortest distance across 2.42 Å (Al–S, the film's atom first); contacts within 1.17 times their covalent radii and 0.7 Å of both atoms' shortest: Al–S 4.7 per nm² at 2.42–2.60 Å, Cu–Ge 6.3 per nm² at 2.56–2.58 Å", "structure": {"cell_A": [[7.204, 4.409, 0.0], [-7.204, 4.409, 0.0], [0.0, 0.0, 50.4]], "symbols": "Ge S S Ge Ge S S Ge Ge S S Ge Ge S S Ge Ge S S Ge Ge S S Ge Ge S S Ge Ge S S Ge Ge S S Ge Ge S S Ge Ge S S Ge Ge S S Ge Ge S S Ge Ge S S Ge Ge S S Ge Ge S S Ge Ge S S Ge Ge S S Ge Ge S S Ge Ge S S Ge Al Al Al Cu Cu Al Al Al Al Cu Cu Al Al Al Al Cu Cu Al Al Al Al Cu Cu Al Al Al Al Cu Cu Al Al Al Al Cu Cu Al Al Al Al Cu Cu Al Al Al Al Cu Cu Al Al Al Al Cu Cu Al", "substrate_atoms": 80, "positions_from_the_learned_potential_A": [[-0.9, 7.06, 6.74], [4.5, 4.25, 7.05], [-0.9, 6.47, 9.08], [-2.7, 4.87, 9.38], [-0.9, 8.24, 12.11], [-2.7, 6.64, 12.4], [-0.9, 4.44, 14.47], [-2.7, 6.03, 14.77], [-0.9, 7.19, 17.37], [4.5, 4.38, 17.66], [-0.9, 6.58, 19.73], [-2.7, 4.99, 20.03], [-0.9, 8.24, 22.62], [-2.7, 6.64, 22.92], [-0.9, 4.44, 24.99], [-2.7, 6.03, 25.28], [-0.94, 7.16, 27.98], [4.51, 4.35, 28.31], [-0.97, 6.55, 30.48], [-2.78, 4.91, 30.72], [2.7, 2.65, 6.74], [0.9, 4.25, 7.05], [2.7, 2.06, 9.08], [-6.3, 4.87, 9.38], [2.7, 3.83, 12.11], [0.9, 2.24, 12.4], [-4.5, 4.44, 14.47], [0.9, 1.63, 14.77], [2.7, 2.78, 17.37], [0.9, 4.38, 17.66], [2.7, 2.17, 19.73], [0.9, 0.58, 20.03], [2.7, 3.83, 22.62], [0.9, 2.24, 22.92], [-4.5, 4.44, 24.99], [0.9, 1.63, 25.28], [2.7, 2.77, 27.95], [0.89, 4.35, 28.31], [2.7, 2.15, 30.3], [-6.22, 4.91, 30.71], [2.7, 7.06, 6.74], [-6.3, 4.25, 7.05], [2.7, 6.47, 9.08], [0.9, 4.87, 9.38], [-4.5, 3.83, 12.11], [0.9, 6.64, 12.4], [2.7, 4.44, 14.47], [0.9, 6.03, 14.77], [-4.5, 2.78, 17.37], [-6.3, 4.38, 17.66], [2.7, 6.58, 19.73], [0.9, 4.99, 20.03], [-4.5, 3.83, 22.62], [0.9, 6.64, 22.92], [2.7, 4.44, 24.99], [0.9, 6.03, 25.28], [-4.51, 2.8, 27.82], [-6.33, 4.31, 28.22], [2.7, 6.57, 30.33], [0.89, 4.98, 30.79], [-0.9, 2.65, 6.74], [-2.7, 4.25, 7.05], [-0.9, 2.06, 9.08], [4.51, 4.87, 9.38], [-0.9, 3.83, 12.11], [-2.7, 2.24, 12.4], [6.3, 4.44, 14.47], [4.5, 6.03, 14.77], [-0.9, 2.78, 17.37], [-2.7, 4.38, 17.66], [-0.9, 2.17, 19.73], [4.5, 4.99, 20.03], [-0.9, 3.83, 22.62], [-2.7, 2.24, 22.92], [6.3, 4.44, 24.99], [4.5, 6.03, 25.28], [-0.87, 2.75, 27.97], [-2.68, 4.31, 28.22], [-0.84, 2.14, 30.48], [4.5, 4.97, 30.79], [0.27, 3.9, 43.66], [0.27, 1.13, 43.66], [2.67, 2.51, 42.39], [-0.93, 4.72, 41.57], [1.47, 4.72, 41.57], [0.27, 2.51, 40.9], [2.67, 3.88, 39.51], [-4.53, 5.56, 39.51], [0.27, 2.51, 38.18], [1.48, 4.72, 37.45], [-0.93, 4.71, 37.46], [2.67, 2.51, 36.68], [0.31, 3.88, 35.42], [0.31, 1.13, 35.41], [2.67, 2.5, 33.93], [-5.74, 4.72, 33.22], [-3.31, 4.72, 33.22], [0.17, 2.51, 32.85], [5.08, 3.9, 43.66], [-2.13, 5.54, 43.66], [0.27, 6.92, 42.39], [3.87, 4.72, 41.57], [6.28, 4.72, 41.57], [-2.13, 6.92, 40.9], [0.27, 8.29, 39.51], [0.27, 5.56, 39.51], [-2.13, 6.92, 38.18], [6.28, 4.71, 37.46], [3.87, 4.72, 37.45], [0.28, 6.92, 36.74], [5.04, 3.88, 35.42], [-2.16, 5.54, 35.41], [0.36, 6.91, 34.06], [-0.92, 4.7, 33.44], [1.47, 4.68, 33.23], [-2.03, 6.92, 32.88], [-4.53, 3.9, 43.66], [2.67, 5.54, 43.66], [-2.13, 2.51, 42.39], [-5.73, 4.72, 41.57], [-3.33, 4.72, 41.57], [2.67, 6.92, 40.9], [-2.13, 3.88, 39.51], [5.07, 5.56, 39.51], [2.68, 6.92, 38.18], [-3.33, 4.71, 37.45], [-5.72, 4.71, 37.45], [-2.13, 2.51, 36.75], [-4.53, 3.9, 35.35], [2.68, 5.54, 35.35], [-2.19, 2.51, 34.07], [3.89, 4.68, 33.24], [6.28, 4.7, 33.44], [2.68, 6.93, 32.72]], "relaxed_positions_A": [[-0.9, 7.06, 6.74], [4.5, 4.25, 7.05], [-0.9, 6.47, 9.08], [-2.7, 4.87, 9.38], [-0.9, 8.24, 12.11], [-2.7, 6.64, 12.4], [-0.9, 4.44, 14.47], [-2.7, 6.03, 14.77], [-0.9, 7.19, 17.37], [4.5, 4.38, 17.66], [-0.9, 6.58, 19.73], [-2.7, 4.99, 20.03], [-0.9, 8.24, 22.62], [-2.7, 6.64, 22.92], [-0.9, 4.44, 24.99], [-2.7, 6.03, 25.28], [-0.93, 7.21, 27.93], [4.5, 4.37, 28.28], [-0.98, 6.61, 30.46], [-2.8, 4.95, 30.69], [2.7, 2.65, 6.74], [0.9, 4.25, 7.05], [2.7, 2.06, 9.08], [-6.3, 4.87, 9.38], [2.7, 3.83, 12.11], [0.9, 2.24, 12.4], [-4.5, 4.44, 14.47], [0.9, 1.63, 14.77], [2.7, 2.78, 17.37], [0.9, 4.38, 17.66], [2.7, 2.17, 19.73], [0.9, 0.58, 20.03], [2.7, 3.83, 22.62], [0.9, 2.24, 22.92], [-4.5, 4.44, 24.99], [0.9, 1.63, 25.28], [2.7, 2.81, 27.91], [0.89, 4.37, 28.28], [2.7, 2.18, 30.26], [-6.22, 4.95, 30.69], [2.7, 7.06, 6.74], [-6.3, 4.25, 7.05], [2.7, 6.47, 9.08], [0.9, 4.87, 9.38], [-4.5, 3.83, 12.11], [0.9, 6.64, 12.4], [2.7, 4.44, 14.47], [0.9, 6.03, 14.77], [-4.5, 2.78, 17.37], [-6.3, 4.38, 17.66], [2.7, 6.58, 19.73], [0.9, 4.99, 20.03], [-4.5, 3.83, 22.62], [0.9, 6.64, 22.92], [2.7, 4.44, 24.99], [0.9, 6.03, 25.28], [-4.5, 2.86, 27.75], [-6.33, 4.35, 28.15], [2.69, 6.66, 30.31], [0.9, 5.05, 30.76], [-0.9, 2.65, 6.74], [-2.7, 4.25, 7.05], [-0.9, 2.06, 9.08], [4.51, 4.87, 9.38], [-0.9, 3.83, 12.11], [-2.7, 2.24, 12.4], [6.3, 4.44, 14.47], [4.5, 6.03, 14.77], [-0.9, 2.78, 17.37], [-2.7, 4.38, 17.66], [-0.9, 2.17, 19.73], [4.5, 4.99, 20.03], [-0.9, 3.83, 22.62], [-2.7, 2.24, 22.92], [6.3, 4.44, 24.99], [4.5, 6.03, 25.28], [-0.88, 2.8, 27.92], [-2.68, 4.35, 28.15], [-0.84, 2.2, 30.46], [4.49, 5.05, 30.76], [0.28, 3.91, 43.74], [0.27, 1.13, 43.74], [2.68, 2.52, 42.47], [-0.93, 4.72, 41.65], [1.48, 4.73, 41.65], [0.27, 2.52, 40.98], [2.68, 3.89, 39.59], [-4.53, 5.57, 39.59], [0.28, 2.52, 38.26], [1.48, 4.73, 37.5], [-0.93, 4.72, 37.48], [2.68, 2.52, 36.72], [0.33, 3.86, 35.44], [0.33, 1.14, 35.42], [2.68, 2.51, 33.88], [-5.75, 4.73, 33.21], [-3.3, 4.73, 33.22], [0.17, 2.51, 32.81], [5.08, 3.91, 43.74], [-2.13, 5.54, 43.74], [0.27, 6.93, 42.47], [3.88, 4.72, 41.65], [6.28, 4.73, 41.65], [-2.13, 6.93, 40.98], [0.28, 8.3, 39.59], [0.27, 5.57, 39.59], [-2.12, 6.93, 38.26], [6.28, 4.72, 37.48], [3.88, 4.73, 37.5], [0.29, 6.92, 36.77], [5.03, 3.86, 35.44], [-2.17, 5.55, 35.42], [0.36, 6.91, 34.06], [-0.92, 4.69, 33.48], [1.46, 4.7, 33.23], [-2.01, 6.92, 32.82], [-4.53, 3.91, 43.74], [2.67, 5.54, 43.74], [-2.13, 2.52, 42.47], [-5.73, 4.72, 41.65], [-3.33, 4.73, 41.65], [2.67, 6.93, 40.98], [-2.13, 3.89, 39.59], [5.08, 5.57, 39.59], [2.68, 6.93, 38.26], [-3.33, 4.72, 37.49], [-5.72, 4.72, 37.49], [-2.14, 2.51, 36.77], [-4.52, 3.91, 35.34], [2.68, 5.55, 35.37], [-2.19, 2.5, 34.06], [3.9, 4.7, 33.23], [6.28, 4.69, 33.48], [2.68, 6.94, 32.71]], "largest_force_eV_per_A": 0.02}, "run_times": ["structure search with the learned potential PET-MAD and D3 (134 atoms): 207 s on 16 vCPUs (Intel Xeon).", "r²SCAN+rVV10 potentials and edges of a bulk crystal in our DFT code (8 atoms): 6 s on 16 vCPUs (Intel Xeon).", "HSE06 band edges of a bulk crystal in our DFT code (8 atoms): 6 s on 16 vCPUs (AMD EPYC).", "r²SCAN+rVV10 relaxation of a slab in our DFT code, 5 runs (54 to 134 atoms): 42 to 152 s each on 16 vCPUs (AMD EPYC, Intel Xeon).", "r²SCAN+rVV10 single point of a slab in our DFT code, 5 runs (54 to 134 atoms): 33 to 500 s each on 16 vCPUs (AMD EPYC, Intel Xeon)."]}